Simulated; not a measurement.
{"material": "I4₁/amd MoB(001) on F-43m BN(100)", "family": "metals on semiconductors and insulators", "design": {"substrate": "BN F-43m", "film": "MoB", "fit": 1}, "method": "One abrupt interface between two stoichiometric slabs in vacuum, at 0 K, with the film strained to the substrate. Indices are on the axes of each space group's standard setting. Each crystal was relaxed beforehand in r²SCAN+rVV10 in VASP. The learned potential PET-MAD ranked its faces and endings, and with D3 chose the arrangement, and but for magnetic metals and some other magnets set the film's thinning and inner displacements and each slab's far face, which DFT holds as they are. r²SCAN+rVV10 in our DFT code (PAW, 480 eV, dipole correction) relaxed up to 6 Å on each side of the interface, and the same atoms of each slab alone, for up to three pairs of endings. The values are those of the pair with the highest work of separation less the cost of its two cuts, which is the potential's less what the bare slabs gain in DFT. Band edges are those of the unstrained bulk crystals in HSE06, plus any spin–orbit shift from r²SCAN in VASP, lined up by the atoms' potentials in each slab's middle, and followed to the interface along any field there.", "check_against_measurements": {"summary": "The barriers were compared with published measurements on 249 pairs, whatever face was measured and with a pair's two barriers related by its measured gap, and were 0.45 eV off for electrons and 0.53 for holes (root mean square), with the largest misses on wide gaps. Their differences between two substrates under one metal beat predicting none, though for electrons only narrowly without the gaps of over 5 eV, but those between two metals on one substrate didn't: they were 0.44 eV off against 0.38, though 70% of those measured at 0.2 eV or more had the right sign. The works were compared with those of 62 pairs, mostly from liquid drops on ceramics or glass and then raised by 28% (the median by which the solid metals' calculated surface energies exceed their liquids' measured surface tensions), and were 0.76 J/m² too high on average, most of all on nitrides, SiC and diamond, and their differences were worse than predicting none (1.04 against 0.54 J/m²). The dipole is unchecked. Where two metals' barriers were calculated to differ by 0.65 eV or more, the measured difference was typically a third of that, so a ranking of metals is the calculation's, and may not hold in real contacts. The 25 electron barriers that were calculated at 0.6 eV or less, with 1.5 eV or more for holes, were 0.5 eV too low on average. About a fifth of the library was added after this comparison: most of its magnets, ordered alloys and semimetals, every crystal of over 24 atoms, and those with Pr, Nd or a noble gas. Eleven electron barriers with those metals, seven of them Cr's, were then 0.77 eV off, or 0.43 without Cr on BN, which was 2.2 eV too low. Three more were stopped unfinished.", "properties": {"electron barrier": {"bar": "missed, with an error in a change of substrate of 0.63 eV, against a bar of 0.40 and 1.31 for predicting no change", "least_change_taken_as_resolved": "0.65 eV"}, "hole barrier": {"bar": "missed, with an error in a change of substrate of 0.80 eV, against a bar of 0.40 and 1.71 for predicting no change", "least_change_taken_as_resolved": "0.8 eV"}}, "failed": {"a barrier's change between two metals on one substrate": "an error of 0.44 eV, against a bar of 0.40 and 0.38 for predicting no change", "work of separation": "an error in a change of 1.04 J/m², against a bar of 0.45 and 0.54 for predicting no change"}}, "known_limit": "Against measurements of liquid metals on crystals with a gap, this method's works of separation did worse than predicting no change. They are those of ideal, clean faces, and can be many times the measured ones, above all on diamond, SiC and nitrides. Our DFT code often warns that a k-mesh, which is shifted off Γ, lacks the crystal's symmetry. For 107 bulk crystals with that warning, the HSE06 gaps were within 0.1 eV of VASP's. Its effect on the slabs is untested.", "warnings": ["Nothing tests how far the two crystals would react in time, or whether this interface could be grown. Other faces, endings or oxygen contents can give very different values."], "caution": "Some of these results are doubtful; see the notes after them.", "substrate": {"formula": "BN", "space_group": "F-43m", "lattice_lengths_A": [3.611, 3.611, 3.611], "face": "(100)", "cells_in_the_ending": 2, "outer_planes_before_relaxing": "B, N₂ at 0.9 Å, B₂ at 1.8 Å, N₂ at 2.7 Å", "on_the_relaxed_bare_face": "each element's outermost atom lies at a depth of 0.0 Å for B and 0.4 Å for N", "hse06_gap_eV": 5.79, "r2scan_rvv10_gap_without_spin_orbit_coupling_eV": 4.96, "spin_orbit_coupling_included": false, "bare_ionisation_energy_eV": 6.28, "bare_electron_affinity_eV": 0.49}, "film": {"formula": "MoB", "space_group": "I4_1/amd", "lattice_lengths_A": [3.115, 3.115, 16.951], "face": "(001)", "cells_in_the_ending": 1, "outer_planes_before_relaxing": "B, Mo at 0.7 Å, Mo at 2.5 Å", "on_the_relaxed_bare_face": "each element's outermost atom lies at a depth of 0.0 Å for B and 0.4 Å for Mo", "note": "The lattice lengths are the unstrained crystal's, and the bare levels the strained film's.", "bare_work_function_eV": 4.7}, "fit": "5 cells of MoB(001) on 8 of BN(100), with [120] along [001], in 52.1 Å² and 188 atoms; the film is strained by +3.7% and +3.7% in the plane and −2.3% along its normal", "values": {"electron_barrier_eV": 3.51, "hole_barrier_eV": 2.28, "work_of_separation_J_per_m2": 3.49, "shortest_distance_across_A": 1.52, "interface_dipole_eV": 0.71}, "standard_errors": {"work_of_separation_J_per_m2": 0.06, "electron_barrier_eV": 0.42, "hole_barrier_eV": 0.42, "interface_dipole_eV": 1.54, "shortest_distance_across_A": 0.03}, "definitions": {"electron_barrier_eV": "The substrate's conduction edge less the Fermi level.", "hole_barrier_eV": "The Fermi level less the substrate's valence edge.", "work_of_separation_J_per_m2": "The energy to part the interface into two relaxed slabs, with the film still strained.", "shortest_distance_across_A": "The shortest distance between an atom of the substrate and one of the film.", "interface_dipole_eV": "How far joining raises the film's levels against the substrate's, from where a common vacuum level puts them.", "standard_errors": "Rough allowances for tied endings, a field in a slab, charge in r²SCAN's bands or a semimetal's gap on the k-mesh. They aren't statistical, and leave out the method's own error."}, "search": ["the learned potential PET-MAD, with D3's dispersion, relaxed 32 placings of 2 pairs of endings, and has a work of separation of 2.91 J/m² for this one", "BN(100) is made neutral by a partly filled outer plane, and ends, before relaxing and in 2 cells of its face, in B, N₂ at 0.9 Å, B₂ at 1.8 Å, N₂ at 2.7 Å", "MoB ends, before relaxing and in one cell of its face, in B, Mo at 0.7 Å, Mo at 2.5 Å"], "other_endings": ["in the same DFT with BN ending in N, B₂ at 0.9 Å, N₂ at 1.8 Å, B₂ at 2.7 Å, which ranks 0.14 J/m² behind: electron barrier 2.68 eV, hole barrier 3.12 eV, dipole −2.37 eV and work of separation 3.37 J/m², with a bare ionisation energy of 10.19 eV for BN and B–N nearest across (its joined cell's furthest atom, of N, moved 0.90 Å; less sure, for states deep in a bare slab's gap and the start of a reaction or of mixing)", "another pair of endings ties with the first, in this ranking or in the potential's alone, so its values could have come first"], "bonding": "shortest distance across 1.52 Å (B–N, the film's atom first); contacts within 1.17 times their covalent radii and 0.7 Å of both atoms' shortest: B–N 7.7 per nm² at 1.52–1.56 Å, B–B 5.8 per nm² at 1.74–1.90 Å, Mo–B 7.7 per nm² at 2.07–2.25 Å, Mo–N 7.7 per nm² at 2.23–2.43 Å", "structure": {"cell_A": [[5.106, 5.106, 0.0], [-5.106, 5.106, 0.0], [0.0, 0.0, 40.32]], "symbols": "B N N B B N N B B N N B B N N B B N N B B N N B B N N B B N N B B N N B B N N B B N N B B N N B B N N B B N N B B N N B B N N B B N N B B N N B B N N B B N N B B N N B B N N B B N N B B N N B B N N B B N N B B N N B B N N B B N N B B N N B B N N B B N N B B Mo Mo B B Mo Mo B B Mo Mo B B Mo Mo B B Mo Mo B B Mo Mo B B Mo Mo B B Mo Mo B B Mo Mo B B Mo Mo B B Mo Mo B B Mo Mo B B Mo Mo B B Mo Mo B B Mo Mo B", "substrate_atoms": 128, "positions_from_the_learned_potential_A": [[5.1, 5.11, 7.18], [-0.0, 3.84, 7.56], [-0.0, 1.27, 7.56], [-1.28, 3.83, 8.47], [-1.28, 1.28, 8.47], [-1.26, 2.55, 9.37], [1.26, 2.55, 9.37], [-5.11, 5.11, 10.28], [0.0, 2.55, 10.28], [0.0, 3.83, 11.17], [0.0, 1.28, 11.17], [-1.28, 3.83, 12.07], [-1.28, 1.28, 12.07], [-1.28, 2.55, 12.97], [1.28, 2.55, 12.97], [0.0, 0.0, 13.88], [-0.0, 2.55, 13.88], [-0.0, 3.83, 14.78], [0.0, 1.28, 14.78], [1.28, 1.28, 15.68], [-1.28, 1.28, 15.68], [-1.28, 2.55, 16.59], [1.28, 2.55, 16.59], [-5.1, 5.1, 17.47], [0.01, 2.56, 17.48], [0.01, 3.84, 18.37], [0.02, 1.27, 18.36], [-3.82, 6.39, 19.27], [-1.28, 1.31, 19.23], [-1.24, 2.53, 20.09], [1.27, 2.55, 20.15], [-0.03, 2.66, 20.8], [2.55, 7.66, 7.18], [-2.55, 6.39, 7.56], [-2.55, 3.82, 7.56], [1.28, 1.28, 8.47], [-3.83, 3.83, 8.47], [-3.82, 5.11, 9.37], [-1.29, 5.11, 9.37], [-2.55, 2.55, 10.28], [-2.55, 5.11, 10.28], [-2.55, 6.38, 11.17], [-2.55, 3.83, 11.17], [1.28, 1.28, 12.07], [-3.83, 3.83, 12.07], [-3.83, 5.11, 12.97], [-1.28, 5.11, 12.97], [-2.55, 2.55, 13.88], [-2.55, 5.11, 13.88], [-2.55, 6.38, 14.78], [-2.55, 3.83, 14.78], [-1.28, 3.83, 15.68], [-3.83, 3.83, 15.68], [-3.83, 5.11, 16.59], [-1.28, 5.11, 16.59], [2.54, 7.66, 17.49], [-2.56, 5.1, 17.49], [-2.55, 6.38, 18.39], [-2.57, 3.82, 18.39], [-1.29, 3.83, 19.28], [1.26, 8.9, 19.32], [-3.86, 5.1, 20.23], [-1.32, 5.08, 20.18], [-2.53, 5.04, 20.98], [2.55, 2.55, 7.18], [2.55, 6.39, 7.56], [2.55, 3.82, 7.56], [1.28, 6.38, 8.47], [1.28, 3.83, 8.47], [1.29, 5.11, 9.37], [3.82, 5.11, 9.37], [-2.55, 7.66, 10.28], [2.55, 5.11, 10.28], [2.55, 6.38, 11.17], [2.55, 3.83, 11.17], [1.28, 6.38, 12.07], [1.28, 3.83, 12.07], [1.28, 5.11, 12.97], [3.83, 5.11, 12.97], [2.55, 2.55, 13.88], [2.55, 5.11, 13.88], [2.55, 6.38, 14.78], [2.55, 3.83, 14.78], [3.83, 3.83, 15.68], [1.28, 3.83, 15.68], [1.28, 5.11, 16.59], [3.83, 5.11, 16.59], [-2.55, 7.66, 17.48], [2.55, 5.11, 17.47], [2.54, 6.39, 18.38], [2.56, 3.83, 18.36], [-1.27, 8.93, 19.23], [1.3, 3.84, 19.27], [1.35, 5.07, 20.19], [3.86, 5.11, 20.13], [2.6, 5.09, 20.93], [-0.0, 5.11, 7.18], [-0.0, 8.95, 7.56], [-0.0, 6.38, 7.56], [3.83, 3.83, 8.47], [-1.28, 6.38, 8.47], [-1.26, 7.66, 9.37], [1.26, 7.66, 9.37], [0.0, 5.11, 10.28], [0.0, 7.66, 10.28], [0.0, 8.94, 11.17], [-0.0, 6.38, 11.17], [3.83, 3.83, 12.07], [-1.28, 6.38, 12.07], [-1.28, 7.66, 12.97], [1.28, 7.66, 12.97], [0.0, 5.11, 13.88], [-0.0, 7.66, 13.88], [-0.0, 8.94, 14.78], [-0.0, 6.38, 14.78], [1.28, 6.38, 15.68], [-1.28, 6.38, 15.68], [-1.28, 7.66, 16.59], [1.28, 7.66, 16.59], [0.0, 5.11, 17.49], [0.0, 7.65, 17.49], [0.01, 8.94, 18.37], [-0.0, 6.38, 18.41], [1.27, 6.39, 19.35], [-1.3, 6.39, 19.33], [-1.28, 7.73, 20.16], [1.2, 7.66, 20.26], [-0.09, 7.63, 20.93], [0.3, 9.87, 33.14], [1.32, 7.82, 32.82], [0.3, 9.86, 30.95], [1.32, 7.82, 30.37], [-3.28, 4.25, 29.28], [2.85, 7.31, 28.61], [-3.31, 4.26, 26.86], [2.86, 7.31, 26.2], [-2.77, 5.81, 25.21], [-1.74, 3.78, 24.55], [-2.71, 5.86, 22.92], [-1.93, 3.9, 22.37], [-1.74, 3.74, 33.14], [-0.72, 1.7, 32.82], [-1.74, 3.74, 30.95], [-0.72, 1.69, 30.37], [-0.21, 3.23, 29.28], [0.81, 1.19, 28.61], [-0.19, 3.2, 26.87], [0.8, 1.2, 26.14], [0.3, 4.75, 25.25], [1.25, 2.78, 24.39], [0.16, 4.79, 22.07], [1.44, 2.57, 21.74], [-0.72, 6.8, 33.14], [0.3, 4.76, 32.82], [-0.72, 6.8, 30.95], [0.3, 4.76, 30.37], [0.81, 6.29, 29.28], [1.83, 4.25, 28.61], [0.82, 6.31, 26.91], [1.81, 4.23, 26.19], [1.36, 7.82, 25.13], [2.3, 5.75, 24.53], [1.38, 7.71, 22.63], [2.4, 5.73, 22.45], [2.34, 5.78, 33.14], [3.36, 3.74, 32.82], [2.34, 5.78, 30.95], [3.36, 3.74, 30.37], [3.87, 5.27, 29.28], [-0.21, 8.33, 28.61], [3.89, 5.25, 26.84], [-0.21, 8.34, 26.17], [-0.74, 1.68, 25.12], [0.31, 9.86, 24.44], [-0.72, 1.79, 22.62], [-0.04, 0.19, 21.05], [1.32, 2.72, 33.14], [-2.77, 5.78, 32.82], [1.32, 2.72, 30.95], [-2.77, 5.78, 30.37], [-2.25, 7.31, 29.28], [-1.23, 5.27, 28.61], [-2.28, 7.35, 26.85], [-1.23, 5.27, 26.26], [3.37, 3.72, 25.09], [-0.65, 6.74, 24.55], [3.32, 3.6, 22.57], [-0.65, 6.76, 22.39]], "relaxed_positions_A": [[5.1, 5.11, 7.18], [-0.0, 3.84, 7.56], [-0.0, 1.27, 7.56], [-1.28, 3.83, 8.47], [-1.28, 1.28, 8.47], [-1.26, 2.55, 9.37], [1.26, 2.55, 9.37], [-5.11, 5.11, 10.28], [0.0, 2.55, 10.28], [0.0, 3.83, 11.17], [0.0, 1.28, 11.17], [-1.28, 3.83, 12.07], [-1.28, 1.28, 12.07], [-1.28, 2.55, 12.97], [1.28, 2.55, 12.97], [0.0, 0.0, 13.88], [0.0, 2.55, 13.88], [0.0, 3.83, 14.78], [0.0, 1.28, 14.78], [1.28, 1.28, 15.68], [-1.28, 1.28, 15.68], [-1.28, 2.55, 16.59], [1.28, 2.55, 16.59], [-5.1, 5.1, 17.48], [-0.0, 2.56, 17.49], [0.0, 3.83, 18.4], [0.01, 1.27, 18.37], [-3.83, 6.39, 19.25], [-1.27, 1.3, 19.3], [-1.16, 2.52, 20.21], [1.34, 2.57, 20.15], [0.1, 2.56, 20.93], [2.55, 7.66, 7.18], [-2.55, 6.39, 7.56], [-2.55, 3.82, 7.56], [1.28, 1.28, 8.47], [-3.83, 3.83, 8.47], [-3.82, 5.11, 9.37], [-1.29, 5.11, 9.37], [-2.55, 2.55, 10.28], [-2.55, 5.11, 10.28], [-2.55, 6.38, 11.17], [-2.55, 3.83, 11.17], [1.28, 1.28, 12.07], [-3.83, 3.83, 12.07], [-3.83, 5.11, 12.97], [-1.28, 5.11, 12.97], [-2.55, 2.55, 13.88], [-2.55, 5.11, 13.88], [-2.55, 6.38, 14.78], [-2.55, 3.83, 14.78], [-1.28, 3.83, 15.68], [-3.83, 3.83, 15.68], [-3.83, 5.11, 16.59], [-1.28, 5.11, 16.59], [2.55, 7.66, 17.51], [-2.56, 5.08, 17.49], [-2.56, 6.37, 18.36], [-2.56, 3.81, 18.43], [-1.28, 3.81, 19.36], [1.25, 8.92, 19.34], [-3.87, 5.13, 20.23], [-1.31, 5.11, 20.19], [-2.55, 5.19, 20.98], [2.55, 2.55, 7.18], [2.55, 6.39, 7.56], [2.55, 3.82, 7.56], [1.28, 6.38, 8.47], [1.28, 3.83, 8.47], [1.29, 5.11, 9.37], [3.82, 5.11, 9.37], [-2.55, 7.66, 10.28], [2.55, 5.11, 10.28], [2.55, 6.38, 11.17], [2.55, 3.83, 11.17], [1.28, 6.38, 12.07], [1.28, 3.83, 12.07], [1.28, 5.11, 12.97], [3.83, 5.11, 12.97], [2.55, 2.55, 13.88], [2.55, 5.11, 13.88], [2.55, 6.38, 14.78], [2.55, 3.83, 14.78], [3.83, 3.83, 15.68], [1.28, 3.83, 15.68], [1.28, 5.11, 16.59], [3.83, 5.11, 16.59], [-2.55, 7.66, 17.47], [2.55, 5.12, 17.48], [2.56, 6.4, 18.41], [2.56, 3.85, 18.37], [-1.27, 8.94, 19.24], [1.28, 3.86, 19.27], [1.32, 5.09, 20.2], [3.86, 5.1, 20.2], [2.55, 4.99, 20.99], [-0.0, 5.11, 7.18], [-0.0, 8.95, 7.56], [-0.0, 6.38, 7.56], [3.83, 3.83, 8.47], [-1.28, 6.38, 8.47], [-1.26, 7.66, 9.37], [1.26, 7.66, 9.37], [0.0, 5.11, 10.28], [0.0, 7.66, 10.28], [0.0, 8.94, 11.17], [0.0, 6.38, 11.17], [3.83, 3.83, 12.07], [-1.28, 6.38, 12.07], [-1.28, 7.66, 12.97], [1.28, 7.66, 12.97], [0.0, 5.11, 13.88], [0.0, 7.66, 13.88], [0.0, 8.94, 14.78], [0.0, 6.38, 14.78], [1.28, 6.38, 15.68], [-1.28, 6.38, 15.68], [-1.28, 7.66, 16.59], [1.28, 7.66, 16.59], [0.0, 5.1, 17.49], [0.01, 7.65, 17.49], [0.0, 8.94, 18.38], [0.01, 6.37, 18.39], [1.28, 6.39, 19.36], [-1.28, 6.35, 19.25], [-1.32, 7.65, 20.1], [1.17, 7.68, 20.27], [-0.12, 7.52, 20.93], [0.18, 10.19, 33.22], [1.2, 8.14, 32.9], [0.18, 10.19, 31.03], [1.2, 8.14, 30.45], [-3.39, 4.57, 29.36], [2.73, 7.63, 28.69], [-3.41, 4.58, 26.93], [2.74, 7.63, 26.26], [-2.88, 6.12, 25.25], [-1.85, 4.09, 24.59], [-2.8, 6.15, 22.87], [-1.99, 4.11, 22.45], [-1.86, 4.06, 33.22], [-0.84, 2.02, 32.9], [-1.86, 4.06, 31.03], [-0.84, 2.02, 30.45], [-0.33, 3.55, 29.36], [0.69, 1.51, 28.69], [-0.33, 3.52, 26.94], [0.67, 1.5, 26.21], [0.18, 5.07, 25.28], [1.21, 3.07, 24.52], [0.0, 5.12, 22.01], [2.59, 2.58, 21.03], [-0.84, 7.12, 33.22], [0.18, 5.08, 32.9], [-0.84, 7.12, 31.03], [0.18, 5.08, 30.45], [0.69, 6.61, 29.36], [1.71, 4.57, 28.69], [0.7, 6.62, 26.96], [1.69, 4.56, 26.27], [1.24, 8.14, 25.19], [2.21, 6.08, 24.61], [1.26, 7.98, 22.65], [2.17, 5.96, 22.47], [2.23, 6.1, 33.22], [3.24, 4.06, 32.9], [2.22, 6.1, 31.03], [3.24, 4.06, 30.45], [3.75, 5.59, 29.36], [-0.33, 8.66, 28.69], [3.77, 5.58, 26.94], [-0.31, 8.67, 26.25], [-0.87, 2.01, 25.17], [0.17, 10.19, 24.48], [-1.03, 2.07, 22.59], [-0.02, 0.22, 21.13], [1.2, 3.04, 33.22], [-2.88, 6.1, 32.9], [1.2, 3.04, 31.03], [-2.88, 6.1, 30.45], [-2.37, 7.63, 29.36], [-1.35, 5.59, 28.69], [-2.4, 7.64, 26.94], [-1.34, 5.59, 26.29], [3.25, 4.06, 25.25], [-0.81, 7.12, 24.62], [3.13, 3.98, 22.87], [-0.81, 7.06, 22.46]], "largest_force_eV_per_A": 0.222}, "notes_on_the_results": {"warnings": ["BN's bare levels, and so the dipole, are those of its partly filled plane, and may be far from a real surface's. So may the line-up, where the crystals hardly bond.", "The joined cell has rearranged, moving an atom of B in MoB by 1.8 Å, and another search could end elsewhere.", "The crystals have begun to react or mix, and the values include that. These atoms have lost at least half of their shortest bonds to their own crystal, and are bonded to the other: 1 B of MoB (from Mo to N)."]}, "run_times": ["structure search with the learned potential PET-MAD and D3 (188 atoms): 579 s on 16 vCPUs (AMD EPYC).", "r²SCAN+rVV10 potentials and edges of a bulk crystal in our DFT code (2 atoms): 5 s on 16 vCPUs (AMD EPYC).", "HSE06 band edges of a bulk crystal in our DFT code (2 atoms): 6 s on 16 vCPUs (AMD EPYC).", "r²SCAN+rVV10 relaxation of a slab in our DFT code, 7 runs (60 to 188 atoms): 43 to 653 s each on 16 vCPUs (AMD EPYC, Intel Xeon).", "r²SCAN+rVV10 single point of a slab in our DFT code, 5 runs (60 to 188 atoms): 38 to 457 s each on 16 vCPUs (AMD EPYC, Intel Xeon)."]}